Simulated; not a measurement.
{"property": "segregation of a dopant, solute or vacancy to a planar fault", "host": "BAs", "host_structure": "zinc-blende", "fault": "coherent twin boundary on (1 1 1)", "guest": "Al on a site of B, neutral", "series": ["Guests on sites of B at the coherent twin boundary on (1 1 1) in zinc-blende BAs"], "definition": "A segregation energy is that of the cell with the guest at a site, less that with it at the reference, 7.3 Å from the fault's middle. A negative one means that the fault binds the guest. The twin is a rotated one, which keeps the crystal's polarity. The record is for this charge alone, which needn't be the stable one.", "method": "r²SCAN in VASP 6.6.1, with plane waves and PAW, in a fixed periodic cell of 288 sites, in which the faults lie 17 Å apart and the guest 11.7 Å from its images. The learned potential PET-MAD, which knows no charge, relaxed 24 starts, with the guest or its neighbours pushed off each site. r²SCAN relaxed every atom, from each ideal site, shaken and without symmetry. It took the PAW files As, B and Al, and our own optimiser moved the atoms. Any Bader charges are critic2's, on VASP's grid, and any moments are within the PAW spheres. The plane waves had a cutoff of 400 eV, with Gaussian smearing of 0.01 eV, and energies are taken to zero width. The k-mesh was 2×2×1, shifted off Γ. Each final structure was run with and without spin, unless it had closed shells and a gap of over 0.4 eV, and the lower state kept. HSE06 and PBEsol repeated the main sites as single points on r²SCAN's structures, at 400 and 400 eV. The structures were scaled by 0.998 for PBEsol, which brings the pure host to that functional's own volume. HSE06 began from r²SCAN's spin, at the one k-point (¼, ¼, ¼) and with a coarser grid for the orbitals, and its energies add r²SCAN's change from those to its own mesh and grid. There is no spin–orbit coupling, and no vibration or temperature. Neighbours are listed out to 2.53 Å, or to 1.22 times the nearest one's distance if that is more. The clean fault's and the perfect crystal's values are from smaller cells, with their own meshes and cutoffs.", "known_errors": "No segregation energy has been checked against a measurement. Wider or longer cells moved ten guests' energies by 0.003 eV (3%) on average, and at most by 0.019. A search with about three times the starts, and harder shakes, changed one of 32 cases drawn at random by over 0.01 eV: an interstitial H, by 0.08. None of those guests had a lone pair. Any checks and tests that are quoted were made in another program, our DFT code, on like cells. On 33 cases in semiconductors, the two programs' segregation energies differed on average by 0.005 eV (2%) in r²SCAN and 0.004 (2%) in HSE06, and at most by 0.04 of 1.5 eV.", "segregation_energy_on_the_site_nearest_the_fault's_middle_eV": {"r2SCAN": -0.079, "HSE06": -0.074, "PBEsol": -0.074}, "agreement": "The methods agree on the sign. They span 0.005, or 7% of their mean size.", "sites": [{"height_ang": -1.05, "segregation_energy_eV": {"r2SCAN": -0.079, "HSE06": -0.074, "PBEsol": -0.074}, "r2SCAN": {"without_the_guest": {"stacking": "hexagonal", "neighbours_ang": "3 As at 2.073, 1 As at 2.094"}, "neighbours_ang": "3 As at 2.304, 1 As at 2.319", "move_off_the_site_ang": 0.01, "bader_charge_e": 2.1, "gap_on_a_mesh_that_misses_the_band_edges_eV": 1.71}}, {"height_ang": 1.74, "segregation_energy_eV": {"r2SCAN": -0.079, "HSE06": -0.072, "PBEsol": -0.075}, "r2SCAN": {"without_the_guest": {"stacking": "cubic", "neighbours_ang": "1 As at 2.069, 3 As at 2.074"}, "neighbours_ang": "4 As at 2.308", "move_off_the_site_ang": 0.01, "bader_charge_e": 2.1, "gap_on_a_mesh_that_misses_the_band_edges_eV": 1.71}}, {"height_ang": -3.81, "segregation_energy_eV": {"r2SCAN": 0.012}, "r2SCAN": {"without_the_guest": {"stacking": "cubic", "neighbours_ang": "4 As at 2.073"}, "neighbours_ang": "4 As at 2.300", "move_off_the_site_ang": 0.01, "bader_charge_e": 2.1, "gap_on_a_mesh_that_misses_the_band_edges_eV": 1.72}}, {"height_ang": 4.5, "segregation_energy_eV": {"r2SCAN": 0.005}, "r2SCAN": {"without_the_guest": {"stacking": "cubic", "neighbours_ang": "4 As at 2.072"}, "neighbours_ang": "4 As at 2.302", "move_off_the_site_ang": 0.0, "bader_charge_e": 2.1, "gap_on_a_mesh_that_misses_the_band_edges_eV": 1.71}}, {"height_ang": -6.57, "segregation_energy_eV": {"r2SCAN": 0.0}, "r2SCAN": {"without_the_guest": {"stacking": "cubic", "neighbours_ang": "4 As at 2.073"}, "neighbours_ang": "4 As at 2.303", "move_off_the_site_ang": 0.0, "bader_charge_e": 2.1, "gap_on_a_mesh_that_misses_the_band_edges_eV": 1.72}}, {"height_ang": 7.27, "role": "the reference", "stands_at_eV": 0.0, "r2SCAN": {"without_the_guest": {"stacking": "cubic", "neighbours_ang": "4 As at 2.073"}, "neighbours_ang": "4 As at 2.302", "move_off_the_site_ang": 0.0, "bader_charge_e": 2.1, "gap_on_a_mesh_that_misses_the_band_edges_eV": 1.72}}], "change_in_the_fault's_energy_for_each_percent_of_those_sites_mJ_per_m2": {"about": "It's an estimate for dilute guests spread at random, with no segregation. One part sums the energies on the 4 atomic planes of B nearest the fault, and is uncertain by about 0.3, from the reference alone. The other is from the fault's own stress, as each per cent changes the lattice by +0.204%, taken as alike along all axes.", "r2SCAN": 0.1, "its_parts": {"from_the_sites": -2.3, "from_the_lattice": 2.4}}, "relaxation_volume_at_the_reference_from_the_cell's_pressure_r2SCAN_ang3": 16.8, "clean_fault_r2SCAN": {"energy_mJ_per_m2": 15.7, "expansion_along_the_normal_ang": 0.021, "volume_for_each_site_ang3": 13.73}, "perfect_crystal_r2SCAN": {"space_group": "F-43m (216)", "unstrained_cell_to_which_the_indices_refer": {"a_ang": 4.787, "b_ang": 4.787, "c_ang": 4.787, "alpha": 90.0, "beta": 90.0, "gamma": 90.0}, "bulk_modulus_at_fixed_shape_and_sites_GPa": 142, "unstrained_gap_on_its_own_denser_mesh_eV": 1.4}, "structures_r2SCAN": {"about": "The atoms are those nearest the guest, in Å from it, with z along the fault's normal.", "cell_ang": [[10.154, -5.862, 0.0], [0.0, 11.725, 0.0], [0.0, 0.0, 33.204]], "at_a_height_of_-1.05_ang": ["Al 0.000 0.000 0.000", "As 1.876 1.083 -0.785", "As 0.000 -2.167 -0.785", "As -1.876 1.083 -0.785", "As 0.000 0.000 2.319", "B 1.732 2.979 -0.017", "B 3.446 0.010 -0.017", "B -1.714 -2.990 -0.017", "B 1.714 -2.990 -0.017", "B -3.446 0.010 -0.017", "B -1.732 2.979 -0.017", "B 0.000 -1.996 -2.832", "B -1.728 0.998 -2.832", "B 1.729 0.998 -2.833", "B 1.721 0.993 2.841", "B -1.721 0.993 2.841", "B 0.000 -1.988 2.841"], "at_the_reference": ["Al 0.000 0.000 0.000", "As 0.000 -2.167 -0.775", "As 1.877 1.083 -0.775", "As -1.877 1.084 -0.775", "As 0.000 -0.001 2.305", "B 1.729 2.980 -0.008", "B 3.446 0.007 -0.008", "B -1.717 -2.988 -0.008", "B 1.717 -2.988 -0.008", "B -3.446 0.007 -0.008", "B -1.729 2.981 -0.008", "B -1.721 -0.994 2.823", "B 0.000 1.987 2.823", "B 1.721 -0.994 2.823", "B 1.729 0.998 -2.824", "B 0.000 -1.996 -2.823", "B -1.728 0.998 -2.824"]}, "run_times": ["r²SCAN relaxation of the perfect crystal, in VASP (2 atoms): 78 s on 16 vCPUs (AMD EPYC).", "r²SCAN relaxation of a fault, with single points of it and of the perfect crystal, in VASP (24 atoms): 210 s on 32 vCPUs (AMD EPYC).", "a search of a guest's sites and forms on the learned potential PET-MAD (288 atoms): 112 s on 16 vCPUs (Intel Xeon).", "r²SCAN runs of the wide cell without a guest, in VASP, 2 runs (288 atoms): 1,001 to 4,587 s each on 32 vCPUs (AMD EPYC, Intel Xeon).", "r²SCAN relaxation and single point of a guest at one site, in VASP, 6 runs (288 atoms): 3,225 to 6,076 s each on 32 vCPUs (AMD EPYC, Intel Xeon).", "HSE06 single points on r²SCAN's structures, in VASP, 3 runs (288 atoms): 4,038 to 5,437 s each on 32 vCPUs (AMD EPYC, Intel Xeon).", "PBEsol search for the perfect crystal's volume, in VASP (2 atoms): 12 s on 16 vCPUs (AMD EPYC).", "PBEsol single points on r²SCAN's structures, in VASP, 3 runs (288 atoms): 304 to 496 s each on 32 vCPUs (AMD EPYC, Intel Xeon)."]}